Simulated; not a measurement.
{"property": "binding of a point defect to a dislocation", "host": "Au", "host_structure": "fcc", "dislocation": "1/2⟨110⟩ edge dislocation", "burgers_vector": "1/2⟨110⟩, 2.89 Å long", "line": "⟨112⟩", "glide_plane": "{111}", "defect": "Ta in place of Au", "series": ["Substitutes for Au, and its vacancy, at the 1/2⟨110⟩ edge dislocation in Au, by defect", "Ta in place of Au at the dislocations of Au, by dislocation", "Substitutional Ta at the 1/2⟨110⟩ edge dislocation in fcc elements, by host"], "definition": "The defect's energy in the perfect crystal less that at its best place found at the core, each over the same cell without it, so that a positive value means attraction. The defect is defined by the atoms added and removed, and may take any shape.", "cell": "A periodic cell of 744 atoms, 10.0 Å long along the line, has two straight dislocations of opposite sign. Each lies 26 Å from the nearest other, and the cell was strained to cancel its mean normal stresses across the line, which leaves shear stresses of up to 0.5 GPa. Like dislocations repeat every 45 Å on a glide plane, which makes a split or spread core narrower than a lone one. One dislocation takes the defect.", "method": "Plane-wave PAW DFT in our DFT code, at 0 K, with no vibrations or spin–orbit coupling. Every run has a cutoff of 330 eV (the middle of its fade, and below the program's default for many elements), with our DFT code's larger frozen core for Au, and Gaussian smearing of 0.25 eV. PBEsol relaxed the structures, at its own lattice. The values in r²SCAN and RPBE are single points on those, scaled to each one's own volume. Each supercell's energy follows our DFT code's search for lower electronic states, magnetic ones included. The reference is a perfect supercell of 288 atoms with the same length along the line. Forces are under 0.02 eV/Å, with the atoms over 12 Å across the line from the defect held, on a 1×1×2 k-mesh that is shifted by a quarter step. Half-shifted meshes of 2×2×6 and 3×3×6 in the two cells, run from the same moments with no new search, change PBEsol's binding by +0.03 eV, which is added to each method's value. They also decide between places within 0.08 eV.", "search": "At the core the learned potential PET-MAD made 38 relaxations, from unlike sites and from random leaps. DFT relaxed 6 structures: the lowest of those and some sites picked for their strain or bonding. The perfect crystal was searched likewise, with 1 in DFT.", "known_errors": "This kind of calculation narrowly missed its check against measurements. r²SCAN gave 9 of 13 bindings within a factor of 1.5 (median error 18%), while H in Al, N in Fe, O in Ta and Ag in Al were 36 to 70% too weak. Differences between like cases had 13 of 16 signs right, but a median error of 53%, where 50% was allowed. That covers only the hosts Al, Fe, Ni, Cu, Ag, Ta and W. In a test with embedded-atom potentials, this cell bound a vacancy 16% more strongly in Al and 26% more strongly in Cu than a cell over twice as wide. In 5 DFT repeats, a line at least half as long again changed the binding by 0.015 eV (3%) on average. In 11 random cases, a search twice as wide and from another seed changed none by over 0.03 eV (3%). On nine bindings in Al, Cu, Mo and W, eight of them in smaller cells, r²SCAN in VASP differed by 0.012 eV (2%) on average, and by at most 0.035 eV (9%). On 27 in Al, Nb and Ta it differed by 0.029 eV (4%) on average, and most for Fe, whose moments differed too: by 0.12 eV (14%) in Ta, and by 0.23 eV in Nb, where our DFT code found no binding. In 58 tests of r²SCAN, PBEsol and RPBE on small cells, these settings gave forces within 0.5% of those at 600 eV with the default cores.", "doubts": ["Some of these results are doubtful; see the notes after them."], "binding_energy_eV": {"PBEsol": -0.02, "r²SCAN": 0.03, "RPBE": 0.03}, "agreement": "At least one is within 0.03 eV of zero, so the sign is unsure. They span 0.05 eV, or 188% of their mean size.", "by_place": {"about": "PBEsol's binding at each unlike place that it relaxed, on the relaxations' mesh, plus the finer meshes' change of the best place's binding. So the other rows can be 0.1 eV off.", "columns": ["x from the core's middle (Å)", "y", "the clean site's volume (% over the crystal's)", "nearest atoms", "binding (eV)"], "rows": [[0.0, -0.9, -1.0, "12 Au at 2.75–2.93 Å", -0.02], [15.3, -0.4, 0.0, "12 Au at 2.83–2.87 Å", 0.03, "between the dislocations"], [-1.4, -0.9, -1.1, "12 Au at 2.74–3.01 Å", -0.03], [-5.5, -0.8, -1.3, "11 Au at 2.73–2.88 Å", -0.06], [-4.2, -0.9, -1.4, "11 Au at 2.74–2.89 Å", -0.07], [-4.7, 1.5, 5.3, "13 Au at 2.77–3.42 Å", -0.14]]}, "structures_in_PBEsol": {"about": "Of the main states. Atoms are given in Å from the guest, with z along the line, and at the core y normal to {111}. The crystal's nearest neighbours are 2.89 Å apart. A Löwdin charge depends on its basis, and suits only a comparison of the two places.", "clean_core": {"atoms_unlike_the_crystal's_by_common_neighbour_analysis_in_5.00_ang_of_line": {"hcp": 10, "other": 9}}, "at_the_core": {"ang_from_the_core's_middle": 0.9, "side": "the extra half-plane's (compressed)", "clean_site's_Voronoi_volume_percent_over_the_crystal's": -1.0, "nearest_atoms": "12 Au at 2.75–2.93 Å", "ang_off_its_site": 0.04, "host_atoms_that_moved_over_0.3_bonds": 0, "Lowdin_charge_e": -0.15, "moment_added_to_the_cell_muB": 0.0, "atoms": ["Ta 0.00 0.00 0.00", "Au -2.75 0.01 0.04", "Au 2.75 0.00 0.04", "Au 0.00 2.34 1.53", "Au -1.38 0.02 2.47", "Au 1.38 0.01 2.47", "Au -1.37 0.01 -2.48", "Au 1.37 0.00 -2.48", "Au -1.39 -2.38 -0.75", "Au 1.39 -2.38 -0.75", "Au 1.46 2.35 -0.95", "Au -1.46 2.35 -0.95", "Au 0.00 -2.38 1.71", "Au 0.00 -2.44 -3.28", "Au -2.82 -2.44 1.79", "Au 2.81 -2.45 1.79", "Au 3.17 2.39 1.47", "Au -3.18 2.40 1.45", "Au 0.00 2.38 -3.52"]}, "in_the_perfect_crystal": {"nearest_atoms": "12 Au at 2.84–2.85 Å", "ang_off_its_site": 0.01, "host_atoms_that_moved_over_0.3_bonds": 0, "Lowdin_charge_e": -0.14, "moment_added_to_the_cell_muB": 0.0, "atoms": ["Ta 0.00 0.00 0.00", "Au 0.00 -2.33 1.63", "Au 2.85 0.00 0.00", "Au -1.42 0.00 2.47", "Au 0.00 2.33 -1.64", "Au 1.42 -2.32 -0.83", "Au -2.85 0.00 0.00", "Au -1.42 2.32 0.83", "Au 1.42 0.00 -2.47", "Au -1.42 -2.32 -0.83", "Au 1.42 0.00 2.47", "Au -1.42 0.00 -2.47", "Au 1.43 2.33 0.83", "Au -2.91 -2.38 1.67", "Au 2.92 -2.38 1.67", "Au -2.91 2.38 -1.68", "Au 2.91 2.38 -1.68", "Au 0.00 2.38 3.37", "Au 0.00 -2.38 -3.37"]}}, "notes_on_the_results": {"doubts": ["The defect is hardly bound or is repelled, so the value is only that of the best place tried, 1 Å from the core's middle, and would tend to zero farther out.", "The other methods borrow the main one's correction for the k-mesh. For this guest their difference from it changes between perfect supercells, so their bindings may be a tenth or more off."]}, "run_times": ["PBEsol relaxation of the host alone in the dipole's cell, with a search for lower electronic states, in our DFT code (744 atoms): 308 s on one H100.", "a search of a defect's sites and shapes, with the learned potential PET-MAD, 2 runs (288 to 744 atoms): 112 to 232 s each on 16 vCPUs (AMD EPYC 9755).", "PBEsol relaxation of the defect in the dipole's cell, with a search for lower electronic states, in our DFT code, 6 runs (744 atoms): 258 to 284 s each on one H100.", "PBEsol single point of the host alone in the dipole's cell, on a finer mesh, in our DFT code (744 atoms): 249 s on one H100.", "PBEsol single point of the defect in the dipole's cell, on a finer mesh, in our DFT code, 3 runs (744 atoms): 153 to 173 s each on one H100.", "r²SCAN single point of the defect in the dipole's cell, with a search for lower electronic states, in our DFT code (744 atoms): 387 s on one H100.", "r²SCAN single point of the host alone in the dipole's cell, with a search for lower electronic states, in our DFT code (744 atoms): 338 s on one H100.", "RPBE single point of the defect in the dipole's cell, with a search for lower electronic states, in our DFT code (744 atoms): 256 s on one H100.", "RPBE single point of the host alone in the dipole's cell, with a search for lower electronic states, in our DFT code (744 atoms): 200 s on one H100.", "PBEsol relaxation of the host alone in the perfect supercell, with a search for lower electronic states, in our DFT code (288 atoms): 30 s on one H100.", "PBEsol relaxation of the defect in the perfect supercell, with a search for lower electronic states, in our DFT code (288 atoms): 38 s on one H100.", "PBEsol single point of the host alone in the perfect supercell, on a finer mesh, in our DFT code (288 atoms): 30 s on one H100.", "PBEsol single point of the defect in the perfect supercell, on a finer mesh, in our DFT code (288 atoms): 33 s on one H100.", "r²SCAN single point of the defect in the perfect supercell, with a search for lower electronic states, in our DFT code (288 atoms): 53 s on one H100.", "r²SCAN single point of the host alone in the perfect supercell, with a search for lower electronic states, in our DFT code (288 atoms): 42 s on one H100.", "RPBE single point of the defect in the perfect supercell, with a search for lower electronic states, in our DFT code (288 atoms): 34 s on one H100.", "RPBE single point of the host alone in the perfect supercell, with a search for lower electronic states, in our DFT code (288 atoms): 31 s on one H100."]}